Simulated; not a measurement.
{"series": "Selective deposition: each precursor on a layer of ethanedithiol [1,2-ethanedithiol] on amorphous Si₃N₄ with 4.3 NH₂ and 4.3 NH per nm²", "what_changes": "the precursor", "about": "These values are gathered from the members' own records, and the series may have further members that aren't given here. A pair of members is compared in the methods that have both. The methods disagree on it if two put it in opposite orders, each by more than any stated margin, and it's otherwise too close to tell if one is within that margin. Signs are counted likewise. A percentage is null where the mean size is within the margin. Agreement between methods doesn't show that they're right.", "quantities": [{"quantity": "the whole precursor's adsorption energy on the full layer, in eV", "methods_and_checks": ["Plane-wave PAW DFT on slabs in the DFT code. Learned potentials proposed the structures, r²SCAN+rVV10 converged them, and any other method is a single point on those. Energies have no zero-point terms. Each member has the fastest of its searched reactions, by transition-state theory at 250 °C and 10 Pa, so the sort can change along the series. A product can fall back until its by-product leaves, or until a further step uses it up, which is assumed to take a second. An H atom that splits off an arriving molecule on a metal is assumed not to return. The layer is one packing in a small periodic cell, on an ideal slab, and a missing molecule repeats in every cell. A real layer has a range of gaps, and boundaries and dirt, and can spread aside to make room. A co-reactant can also change it, as by hydrolysing a silane's remaining ligands. So these numbers don't say whether a real film grows. No barrier in a layer has been checked against a measurement. Forty cases on layers were searched again, from another seed and with twice the effort. In r²SCAN+rVV10, 76 bound states moved by 0.06 eV on average (5% of the binding), and three were lower by 0.2 to 0.9 eV. 126 reactions' tops moved by 0.15 eV (13% of their mean distance from the gas's level): 12 were lower by 0.2 to 1.3 eV, and 14 higher by 0.2 to 1.0. So the fastest rate at 250 °C moved over a hundredfold on 17 of 75 faces. Both searches share their potentials and their rules for sites, and can miss the same path. These are calculated steps on ideal slabs, and no forecast of whether or where a film grows, even where the methods agree. A rule that we built on such steps called 22 of 50 published cases of selective deposition rightly (44%), where always saying “no selectivity” gets 25."], "members": [{"member": "Hf(NMe₂)₄ [tetrakis(dimethylamido)hafnium]", "r²SCAN+rVV10": -0.81, "rev-vdW-DF2": -0.71, "optB88-vdW": -1.01, "HSE06-D3(BJ)": -0.84, "ωB97M-V": -0.91}, {"member": "HfCl₄ [hafnium tetrachloride]", "r²SCAN+rVV10": -1.26, "rev-vdW-DF2": -1.08, "optB88-vdW": -1.26, "HSE06-D3(BJ)": -1.33, "ωB97M-V": -1.31}, {"member": "MoCl₅ [molybdenum pentachloride]", "r²SCAN+rVV10": -1.07, "rev-vdW-DF2": -1.0, "optB88-vdW": -1.18, "HSE06-D3(BJ)": -1.2}, {"member": "MoO₂Cl₂ [dichlorodioxomolybdenum]", "r²SCAN+rVV10": -0.7, "rev-vdW-DF2": -0.54, "optB88-vdW": -0.7, "HSE06-D3(BJ)": -0.76, "ωB97M-V": -0.75}, {"member": "Ru(tmm)(CO)₃ [tricarbonyl(trimethylenemethane)ruthenium]", "r²SCAN+rVV10": -0.53, "rev-vdW-DF2": -0.46, "optB88-vdW": -0.68, "HSE06-D3(BJ)": -0.57, "ωB97M-V": -0.61}]}, {"quantity": "the energy of the fastest reaction's top on the full layer, from the reactants, in eV", "methods_and_checks": ["Plane-wave PAW DFT on slabs in the DFT code. Learned potentials proposed the structures, r²SCAN+rVV10 converged them, and any other method is a single point on those. Energies have no zero-point terms. Each member has the fastest of its searched reactions, by transition-state theory at 250 °C and 10 Pa, so the sort can change along the series. A product can fall back until its by-product leaves, or until a further step uses it up, which is assumed to take a second. An H atom that splits off an arriving molecule on a metal is assumed not to return. The layer is one packing in a small periodic cell, on an ideal slab, and a missing molecule repeats in every cell. A real layer has a range of gaps, and boundaries and dirt, and can spread aside to make room. A co-reactant can also change it, as by hydrolysing a silane's remaining ligands. So these numbers don't say whether a real film grows. No barrier in a layer has been checked against a measurement. Forty cases on layers were searched again, from another seed and with twice the effort. In r²SCAN+rVV10, 76 bound states moved by 0.06 eV on average (5% of the binding), and three were lower by 0.2 to 0.9 eV. 126 reactions' tops moved by 0.15 eV (13% of their mean distance from the gas's level): 12 were lower by 0.2 to 1.3 eV, and 14 higher by 0.2 to 1.0. So the fastest rate at 250 °C moved over a hundredfold on 17 of 75 faces. Both searches share their potentials and their rules for sites, and can miss the same path. These are calculated steps on ideal slabs, and no forecast of whether or where a film grows, even where the methods agree. A rule that we built on such steps called 22 of 50 published cases of selective deposition rightly (44%), where always saying “no selectivity” gets 25."], "members": [{"member": "Hf(NMe₂)₄ [tetrakis(dimethylamido)hafnium]", "note": "[C₂H₄S₂]H* + Hf(NMe₂)₄ → [C₂H₄S₂]Hf(NMe₂)₃* + HNMe₂, where the inhibitor's group is in square brackets. Its top is a constrained structure, and no saddle.", "r²SCAN+rVV10": -0.72, "rev-vdW-DF2": -0.61, "optB88-vdW": -0.94, "HSE06-D3(BJ)": -0.77, "ωB97M-V": -0.85}, {"member": "HfCl₄ [hafnium tetrachloride]", "note": "[C₂H₄S₂]H* + HfCl₄ → [C₂H₄S₂]HfCl₃* + HCl, where the inhibitor's group is in square brackets.", "r²SCAN+rVV10": -0.12, "rev-vdW-DF2": -0.04, "optB88-vdW": -0.2, "HSE06-D3(BJ)": -0.26, "ωB97M-V": -0.13}, {"member": "MoCl₅ [molybdenum pentachloride]", "note": "[C₂H₄S₂]H* + MoCl₅ → [C₂H₄S₂]MoCl₄* + HCl, where the inhibitor's group is in square brackets.", "r²SCAN+rVV10": -0.34, "rev-vdW-DF2": -0.27, "optB88-vdW": -0.42, "HSE06-D3(BJ)": -0.4}, {"member": "MoO₂Cl₂ [dichlorodioxomolybdenum]", "note": "[C₂H₄S₂]H* + MoO₂Cl₂ → [C₂H₄S₂]MoO₂Cl* + HCl, where the inhibitor's group is in square brackets.", "r²SCAN+rVV10": 0.18, "rev-vdW-DF2": 0.29, "optB88-vdW": 0.16, "HSE06-D3(BJ)": 0.14, "ωB97M-V": 0.34}, {"member": "Ru(tmm)(CO)₃ [tricarbonyl(trimethylenemethane)ruthenium]", "note": "[C₂H₅S₂]* + Ru(tmm)(CO)₃ → [C₂H₅S₂]Ru(tmm)(CO)₂* + CO, where the inhibitor's group is in square brackets.", "r²SCAN+rVV10": 1.17, "rev-vdW-DF2": 1.17, "optB88-vdW": 0.9, "HSE06-D3(BJ)": 1.13, "ωB97M-V": 0.99}]}, {"quantity": "the whole precursor's adsorption energy on the layer with one molecule missing, in eV", "methods_and_checks": ["Plane-wave PAW DFT on slabs in the DFT code. Learned potentials proposed the structures, r²SCAN+rVV10 converged them, and any other method is a single point on those. Energies have no zero-point terms. Each member has the fastest of its searched reactions, by transition-state theory at 250 °C and 10 Pa, so the sort can change along the series. A product can fall back until its by-product leaves, or until a further step uses it up, which is assumed to take a second. An H atom that splits off an arriving molecule on a metal is assumed not to return. The layer is one packing in a small periodic cell, on an ideal slab, and a missing molecule repeats in every cell. A real layer has a range of gaps, and boundaries and dirt, and can spread aside to make room. A co-reactant can also change it, as by hydrolysing a silane's remaining ligands. So these numbers don't say whether a real film grows. No barrier in a layer has been checked against a measurement. Forty cases on layers were searched again, from another seed and with twice the effort. In r²SCAN+rVV10, 76 bound states moved by 0.06 eV on average (5% of the binding), and three were lower by 0.2 to 0.9 eV. 126 reactions' tops moved by 0.15 eV (13% of their mean distance from the gas's level): 12 were lower by 0.2 to 1.3 eV, and 14 higher by 0.2 to 1.0. So the fastest rate at 250 °C moved over a hundredfold on 17 of 75 faces. Both searches share their potentials and their rules for sites, and can miss the same path. These are calculated steps on ideal slabs, and no forecast of whether or where a film grows, even where the methods agree. A rule that we built on such steps called 22 of 50 published cases of selective deposition rightly (44%), where always saying “no selectivity” gets 25."], "members": [{"member": "Hf(NMe₂)₄ [tetrakis(dimethylamido)hafnium]", "r²SCAN+rVV10": -0.97, "rev-vdW-DF2": -0.79, "optB88-vdW": -1.17, "HSE06-D3(BJ)": -1.03, "ωB97M-V": -1.1}, {"member": "HfCl₄ [hafnium tetrachloride]", "r²SCAN+rVV10": -1.23, "rev-vdW-DF2": -1.03, "optB88-vdW": -1.25, "HSE06-D3(BJ)": -1.55, "ωB97M-V": -1.48}, {"member": "MoCl₅ [molybdenum pentachloride]", "r²SCAN+rVV10": -1.33, "rev-vdW-DF2": -1.2, "optB88-vdW": -1.42, "HSE06-D3(BJ)": -1.43}, {"member": "MoO₂Cl₂ [dichlorodioxomolybdenum]", "r²SCAN+rVV10": -0.84, "rev-vdW-DF2": -0.68, "optB88-vdW": -0.89, "HSE06-D3(BJ)": -1.09, "ωB97M-V": -0.96}, {"member": "Ru(tmm)(CO)₃ [tricarbonyl(trimethylenemethane)ruthenium]", "r²SCAN+rVV10": -0.77, "rev-vdW-DF2": -0.69, "optB88-vdW": -0.98, "HSE06-D3(BJ)": -0.83, "ωB97M-V": -0.9}]}, {"quantity": "the energy of the fastest reaction's top on the layer with one molecule missing, from the reactants, in eV", "methods_and_checks": ["Plane-wave PAW DFT on slabs in the DFT code. Learned potentials proposed the structures, r²SCAN+rVV10 converged them, and any other method is a single point on those. Energies have no zero-point terms. Each member has the fastest of its searched reactions, by transition-state theory at 250 °C and 10 Pa, so the sort can change along the series. A product can fall back until its by-product leaves, or until a further step uses it up, which is assumed to take a second. An H atom that splits off an arriving molecule on a metal is assumed not to return. The layer is one packing in a small periodic cell, on an ideal slab, and a missing molecule repeats in every cell. A real layer has a range of gaps, and boundaries and dirt, and can spread aside to make room. A co-reactant can also change it, as by hydrolysing a silane's remaining ligands. So these numbers don't say whether a real film grows. No barrier in a layer has been checked against a measurement. Forty cases on layers were searched again, from another seed and with twice the effort. In r²SCAN+rVV10, 76 bound states moved by 0.06 eV on average (5% of the binding), and three were lower by 0.2 to 0.9 eV. 126 reactions' tops moved by 0.15 eV (13% of their mean distance from the gas's level): 12 were lower by 0.2 to 1.3 eV, and 14 higher by 0.2 to 1.0. So the fastest rate at 250 °C moved over a hundredfold on 17 of 75 faces. Both searches share their potentials and their rules for sites, and can miss the same path. These are calculated steps on ideal slabs, and no forecast of whether or where a film grows, even where the methods agree. A rule that we built on such steps called 22 of 50 published cases of selective deposition rightly (44%), where always saying “no selectivity” gets 25."], "members": [{"member": "Hf(NMe₂)₄ [tetrakis(dimethylamido)hafnium]", "note": "[C₂H₄S₂]H* + Hf(NMe₂)₄ → [C₂H₄S₂]Hf(NMe₂)₃* + HNMe₂, where the inhibitor's group is in square brackets.", "r²SCAN+rVV10": -0.75, "rev-vdW-DF2": -0.57, "optB88-vdW": -0.9, "HSE06-D3(BJ)": -0.76, "ωB97M-V": -0.71}, {"member": "HfCl₄ [hafnium tetrachloride]", "note": "[C₂H₄S₂]H* + HfCl₄ → [C₂H₄S₂]HfCl₃* + HCl, where the inhibitor's group is in square brackets. The full layer has an easier path, which does worse without the missing molecule.", "r²SCAN+rVV10": 0.19, "rev-vdW-DF2": 0.28, "optB88-vdW": 0.12, "HSE06-D3(BJ)": 0.1, "ωB97M-V": 0.24}, {"member": "MoCl₅ [molybdenum pentachloride]", "note": "[C₂H₄S₂]H* + MoCl₅ → [C₂H₄S₂]MoCl₄* + HCl, where the inhibitor's group is in square brackets.", "r²SCAN+rVV10": -0.59, "rev-vdW-DF2": -0.53, "optB88-vdW": -0.73, "HSE06-D3(BJ)": -0.59}, {"member": "MoO₂Cl₂ [dichlorodioxomolybdenum]", "note": "[C₂H₄S₂]H* + MoO₂Cl₂ → [C₂H₄S₂]MoO₂Cl* + HCl, where the inhibitor's group is in square brackets.", "r²SCAN+rVV10": 0.09, "rev-vdW-DF2": 0.19, "optB88-vdW": 0.06, "HSE06-D3(BJ)": 0.02, "ωB97M-V": 0.22}, {"member": "Ru(tmm)(CO)₃ [tricarbonyl(trimethylenemethane)ruthenium]", "note": "[C₂H₅S₂]* + Ru(tmm)(CO)₃ → [C₂H₅S₂]Ru(tmm)(CO)₂* + CO, where the inhibitor's group is in square brackets.", "r²SCAN+rVV10": 1.16, "rev-vdW-DF2": 1.17, "optB88-vdW": 0.93, "HSE06-D3(BJ)": 1.14, "ωB97M-V": 1.05}]}]}